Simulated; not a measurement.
{"series": "Adsorption of the hydrides of C, N, O and F on diamond(111), with one H on each top C atom, beyond DFT", "what_changes": "the element", "about": "These values are gathered from the members' own records, and the series may have further members that aren't given here. A pair of members is compared in the methods that have both. The methods disagree on it if two put it in opposite orders, each by more than any stated margin, and it's otherwise too close to tell if one is within that margin. Signs are counted likewise. A percentage is null where the mean size is within the margin. Agreement between methods doesn't show that they're right.", "quantities": [{"quantity": "adsorption energy, in eV", "methods_and_checks": ["Plane-wave PAW DFT, with one adsorbate in a periodic slab's cell. A learned potential proposed the poses, r²SCAN+rVV10 relaxed the best, and the other functionals took its lowest structure, which they relaxed again on metals and left as it was elsewhere, so another form may be lower in them. Each value is for the lowest structure found in which the adsorbate stays whole, counted from the clean slab and the free adsorbate, and is negative for binding. A member that reacted in every start, or in effect in its lowest structure, is missing. Reactions weren't searched for and no barrier was calculated, so a member with no remark on a lower product may be only metastable too. Members can also differ in their cell, as each one's coverage shows, and unlike surfaces in their slab's thickness and in how fully they're ended. The methods beyond DFT are single points on r²SCAN+rVV10's structures. The RPA takes the whole slab and PBEsol's orbitals, and rSE adds renormalised single excitations. A CCSD(T)-corrected value is RPA+rSE's on the slab, or failing that r²SCAN+rVV10's, plus CCSD(T)'s difference from it on a capped cluster."], "members": [{"member": "NH3", "note": "1.1 per nm²; no bond to the surface; in r²SCAN+rVV10 its class is unchecked against measurements; in CCSD(T) its class is unchecked against measurements", "CCSD(T)-corrected": -0.1, "RPA+rSE": -0.11, "RPA": -0.07, "r²SCAN+rVV10": -0.14, "rev-vdW-DF2": -0.12, "RPBE-D3": -0.14, "HSE06-D3": -0.13, "ωB97M-V": -0.14}, {"member": "H2O", "note": "1.1 per nm²; no bond to the surface; in r²SCAN+rVV10 its class is unchecked against measurements; in CCSD(T) its class is unchecked against measurements", "CCSD(T)-corrected": -0.09, "RPA+rSE": -0.11, "RPA": -0.05, "r²SCAN+rVV10": -0.13, "rev-vdW-DF2": -0.1, "RPBE-D3": -0.13, "HSE06-D3": -0.11, "ωB97M-V": -0.12}, {"member": "HF", "note": "1.1 per nm²; no bond to the surface; in r²SCAN+rVV10 its class is unchecked against measurements; in CCSD(T) its class is unchecked against measurements", "CCSD(T)-corrected": -0.07, "RPA+rSE": -0.1, "RPA": -0.03, "r²SCAN+rVV10": -0.13, "rev-vdW-DF2": -0.1, "RPBE-D3": -0.13, "HSE06-D3": -0.11, "ωB97M-V": -0.11}], "agreement": {"margin": 0.05, "all methods": {"on_each_member's_sign": {"agree": 1, "disagree": 0, "too_close_to_tell": 2}, "on_each_pair's_order": {"agree": 0, "disagree": 0, "too_close_to_tell": 3}}, "RPA+rSE against CCSD(T)-corrected": {"on_each_member's_sign": {"agree": 3, "disagree": 0}, "on_each_pair's_order": {"agree": 0, "disagree": 0, "too_close_to_tell": 3}, "mean_difference": -0.02, "mean_absolute_difference_as_percent_of_the_mean_size": 23.1, "mean_absolute_difference_in_changes_between_members_as_percent_of_their_mean_size": null}, "RPA against CCSD(T)-corrected": {"on_each_member's_sign": {"agree": 1, "disagree": 0, "too_close_to_tell": 2}, "on_each_pair's_order": {"agree": 0, "disagree": 0, "too_close_to_tell": 3}, "mean_difference": 0.0367, "mean_absolute_difference_as_percent_of_the_mean_size": 42.3, "mean_absolute_difference_in_changes_between_members_as_percent_of_their_mean_size": null}, "r²SCAN+rVV10 against CCSD(T)-corrected": {"on_each_member's_sign": {"agree": 3, "disagree": 0}, "on_each_pair's_order": {"agree": 0, "disagree": 0, "too_close_to_tell": 3}, "mean_difference": -0.0467, "mean_absolute_difference_as_percent_of_the_mean_size": 53.8, "mean_absolute_difference_in_changes_between_members_as_percent_of_their_mean_size": null}, "rev-vdW-DF2 against CCSD(T)-corrected": {"on_each_member's_sign": {"agree": 3, "disagree": 0}, "on_each_pair's_order": {"agree": 0, "disagree": 0, "too_close_to_tell": 3}, "mean_difference": -0.02, "mean_absolute_difference_as_percent_of_the_mean_size": 23.1, "mean_absolute_difference_in_changes_between_members_as_percent_of_their_mean_size": null}, "RPBE-D3 against CCSD(T)-corrected": {"on_each_member's_sign": {"agree": 3, "disagree": 0}, "on_each_pair's_order": {"agree": 0, "disagree": 0, "too_close_to_tell": 3}, "mean_difference": -0.0467, "mean_absolute_difference_as_percent_of_the_mean_size": 53.8, "mean_absolute_difference_in_changes_between_members_as_percent_of_their_mean_size": null}, "HSE06-D3 against CCSD(T)-corrected": {"on_each_member's_sign": {"agree": 3, "disagree": 0}, "on_each_pair's_order": {"agree": 0, "disagree": 0, "too_close_to_tell": 3}, "mean_difference": -0.03, "mean_absolute_difference_as_percent_of_the_mean_size": 34.6, "mean_absolute_difference_in_changes_between_members_as_percent_of_their_mean_size": null}, "ωB97M-V against CCSD(T)-corrected": {"on_each_member's_sign": {"agree": 3, "disagree": 0}, "on_each_pair's_order": {"agree": 0, "disagree": 0, "too_close_to_tell": 3}, "mean_difference": -0.0367, "mean_absolute_difference_as_percent_of_the_mean_size": 42.3, "mean_absolute_difference_in_changes_between_members_as_percent_of_their_mean_size": null}}}]}